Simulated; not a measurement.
{"property": "local vibrational modes of a defect", "host": "α-quartz SiO₂", "formula": "SiO2", "defect": "C on a site of O paired with Ge on a site of Si", "symbol": "C_O–Ge_Si", "charge": "-1", "space_group_of_the_host": "P3_221", "series": ["Local modes of C on a site of O paired with another defect, in α-quartz SiO₂", "Local modes of C_O–Ge_Si in α-quartz SiO₂, by charge", "Local modes of C_O–Ge_Si(-1) across hosts"], "method": "Every value is calculated by DFT, and not measured, in the plane-wave PAW program VASP 6.6.1, and is in the meta-GGA r²SCAN unless it's under another method's name. The cell has 72 sites, on the lattice of r²SCAN in our DFT code, with one mean-value k-point, a cutoff of 500 eV and the PAW files C_GW_new, Ge_d, O_GW_new and Si. Its charge has a uniform background, and its forces no correction for that. Each run began with a rough one in PBEsol, from neutral atoms, whose mismatch in charge can set off a BRMIX warning there. The form and spin that it starts from were the lowest at this charge in HSE06, in a search of many sites, shapes and spins in our DFT code, on an earlier build, in which this charge is stable for some Fermi levels. That leaves out states whose carrier spreads into the host's bands. Such a search misses a lower form in about 4% of cases. r²SCAN relaxed that start, and moved the light atom (C#1) by ±0.02 Å along three axes. The other force constants began as the perfect supercell's in r²SCAN, with guessed springs for new bonds. Those that a local mode needs were then calculated, by further moves along it, until at least 95% of it lay along calculated moves. That analysis is by our own code. To compare methods, the screened hybrid HSE06 and the GGAs PBEsol and RPBE were each set to relax the defect in that cell, and to move it there along the highest of those modes, up to three (only the highest of a degenerate set), allowing for a small change in their shape. All keep that one lattice. Each method's own would change its values. There is no dispersion term, spin–orbit coupling, temperature or zero-point expansion of the lattice.", "lab_check": "For modes of heavier atoms, r²SCAN passed a check against 45 measured lines in semiconductors, with none in an oxide. It found no mode for one. Its harmonic values of the rest were 2.0% off on average and 9% at worst, and its changes between defects in one host were 8% off, with the right sign in 269 of the 270 that were over 3%. HSE06 was about 2% off, and PBEsol and RPBE 3 to 4% too low. Over both H and heavier atoms, 45 isotope shifts were 4.6% off. Most of the measured lines were read in abstracts, reviews and tables, and no mode in a gap of the host's bands was among them.", "known_error": "In 95 defects in oxides, nitrides and other crystals with wide gaps, a cell of about twice this size changed local modes by 0.5% on average and 2.6% at most, but for one that relaxed otherwise. A 2×2×2 k-mesh changed those of about 120 defects by 0.2% on average and 3% at most. Harder PAW files at 950 eV changed 115 defects' modes by 0.5% on average and 7% at most. Moving every atom changed three defects' by at most 0.2%. A mode near a band's edge can count as local in one cell and not in another, and one can be missed if it's weakly localised, above all in a gap, or if it lies mostly on a displaced neighbour. Under 1,000 cm⁻¹ HSE06's values, which come from its forces, are now and then rough. ", "definitions": "A local mode here lies outside the perfect crystal's phonon bands (over 1% above their top, or in a gap and 2.5% clear of them), and has at least 30% of its kinetic energy on the light atoms and their neighbours. The defect's other atoms may have modes of their own, which are given apart, and only where they were calculated and lie over 2% above the bands. The point group is that of the atoms within about 3 Å of the defect, to 0.05 Å. Modes that it makes degenerate are given as one, at their mean, since the cell's shape and its k-points can split them, and can lower the point group too. Wavenumbers are harmonic unless they're called anharmonic, and are for each element's commonest isotope. Whether a mode shows in infrared absorption or Raman scattering isn't calculated. A light atom's force constants and own wavenumbers are with every other atom held, along its three principal axes, and aren't lines of a spectrum. Its quartiles are those of the wavenumbers among which its kinetic energy along that axis is shared once all atoms move. Inside the host's bands these are rough, since they rest mostly on the perfect crystal's force constants, and are no sharp lines. A small v is a vacancy.", "structure_in_r²SCAN": {"shape": "One Ge lies on a 4-fold site of Si, with 3 O at 1.79 Å and 1 C at 1.82 Å. One C lies 0.46 Å from a 2-fold site of O, with 1 Si at 1.77 Å and 1 Ge at 1.82 Å. Those two atoms are 1.82 Å apart.", "point_group": "C1", "atoms_Å": {"C#1": "0.000 0.000 0.000", "Si#2": "1.244 -1.190 -0.402", "Ge#3": "0.252 1.126 1.411", "O#4": "-0.664 0.662 2.873"}, "largest_force_left_eV/Å": 0.005}, "electrons_in_r²SCAN": {"net_spin_μB": 1, "moments_in_the_atoms'_spheres_μB": {"C#1": 0.43}, "least_gap_within_one_spin_at_the_k_point_eV": 1.87, "energies_of_other_net_spins_above_it_unrelaxed_eV": {"3 μB": 4.33}}, "top_of_the_host's_phonon_bands_in_r²SCAN": "1226 cm⁻¹, from the force constants of a perfect cell of 144 sites. Those lack the long-range field of the longest longitudinal optical waves, which may lie higher, or in a gap. Without that field a gap among the optical bands can also close, and a mode in it then isn't listed.", "local_modes": [{"r²SCAN_wavenumber_cm⁻¹": 1028, "degeneracy": 1, "lies": "in the gap between the host's phonon bands, from 861 to 1062 cm⁻¹", "motion": "C#1 moves to and fro between Si#2 and Ge#3, lengthening one distance as it shortens the other: an asymmetric stretch.", "shares_of_its_kinetic_energy": {"C#1": 0.57, "Si#2": 0.12, "O#4": 0.11, "Ge#3": 0.02}, "moves_for_a_longest_of_1": {"C#1": "-0.38 0.76 0.52", "Si#2": "0.19 -0.21 -0.10", "Ge#3": "-0.01 -0.04 -0.07", "O#4": "-0.35 0.00 0.17"}, "changes_of_bonds_with_those_moves": {"C#1–Si#2": 1.2, "C#1–Ge#3": -0.91}, "direction_of_C#1's_move": "58° from the c axis", "isotopes_in_r²SCAN": [{"change": "¹³C in place of ¹²C at C#1", "wavenumber_cm⁻¹": 1002, "shift_cm⁻¹": -25.8}], "by_method_cm⁻¹": {"r²SCAN": 1028, "HSE06": 1043, "PBEsol": 988, "RPBE": 982}, "methods'_range_as_%_of_their_mean": 6.0}], "light_atoms_in_r²SCAN": [{"atom": "C#1", "neighbours_Å": {"Si#2": 1.767, "Ge#3": 1.823}, "angle_between_them_°": 120, "principal_axes": [{"axis": "-0.34 0.75 0.56", "force_constant_eV/Å²": 40.7, "own_wavenumber_cm⁻¹": 960, "quartiles_cm⁻¹": [1030, 1030, 1030]}, {"axis": "0.82 -0.06 0.57", "force_constant_eV/Å²": 12.2, "own_wavenumber_cm⁻¹": 525, "quartiles_cm⁻¹": [400, 500, 640]}, {"axis": "-0.47 -0.65 0.60", "force_constant_eV/Å²": 3.67, "own_wavenumber_cm⁻¹": 288, "quartiles_cm⁻¹": [180, 250, 340]}]}], "bonds_by_method_Å": {"C#1–Si#2": {"r²SCAN": 1.767, "HSE06": 1.763, "PBEsol": 1.78, "RPBE": 1.782}}, "host_crystal": {"primitive_cell_Å": ["4.9192 0.0000 0.0000", "-2.4596 4.2602 0.0000", "0.0000 0.0000 5.4160"], "supercell_matrices": {"72 sites": [[-1, -2, -1], [1, 2, -1], [2, 0, -1]]}}, "run_times": ["r²SCAN relaxation, force constants and local modes, in VASP, in the small cell (72 atoms): 1,794 s on 16 vCPUs (AMD EPYC).", "HSE06 relaxation and displacements, in VASP, in the small cell (72 atoms): 1,409 s on 32 vCPUs (Intel Xeon).", "PBEsol relaxation and displacements, in VASP, in the small cell (72 atoms): 386 s on 16 vCPUs (AMD EPYC).", "RPBE relaxation and displacements, in VASP, in the small cell (72 atoms): 586 s on 16 vCPUs (AMD EPYC).", "r²SCAN single point at another spin, in VASP, in the small cell (72 atoms): 94 s on 16 vCPUs (AMD EPYC)."]}